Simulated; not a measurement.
{"series": "The ideal strength of zinc-blende BAs in shear on (1 1 1) along [1 1 -2], by pressure", "what_changes": "the hydrostatic pressure", "about": "These values are gathered from the members' own records, and the series may have further members that aren't given here. A pair of members is compared in the methods that have both. The methods disagree on it if two put it in opposite orders, each by more than any stated margin, and it's otherwise too close to tell if one is within that margin. Signs are counted likewise. A percentage is null where the mean size is within the margin. Agreement between methods doesn't show that they're right.", "quantities": [{"quantity": "the peak stress, in GPa", "methods_and_checks": [{"for": ["-2 GPa", "4 GPa", "8 GPa"], "about": "The ideal strength is the first peak of the true stress against the engineering strain, along a path that keeps the cell's periodicity and the symmetry that the load leaves. It is an upper bound for a crystal with no defects, and real ones usually fail far below it. Each functional followed its own path in VASP 6.6.1 (a patched build), but any value of HSE06's is an estimate from a single point. Values of this sort haven't been checked against measurements."}, {"for": ["0 GPa"], "about": "The ideal strength is the first peak of the true stress against the engineering strain, along a path that keeps the cell's periodicity and the symmetry that the load leaves. It is an upper bound for a crystal with no defects, and real ones usually fail far below it. Each functional followed its own path in VASP 6.6.1 (a patched build), but any value of HSE06's is an estimate from a single point. On the cases calculated so far, the main method missed its check against published measurements, most of them taken from abstracts or at second hand: a crystal's lowest limit in shear differed from the stress at an indenter's first pop-in by 38% (1.9 GPa) at the median of 22 crystals, and was the higher in 12, and the order was right in 83% of the pairs whose measurements differ by over 30%."}], "members": [{"member": "-2 GPa", "note": "The peak is far out, so a distortion that the path forbids may well set in much earlier.", "r2SCAN": 20.8, "PBEsol": 18.4, "RPBE": 18.0, "HSE06": 21.6}, {"member": "0 GPa", "note": "HSE06's estimate is rough, since on its coarser k-mesh the same estimate of r²SCAN's own stress is 6% off. The peak is far out, so a distortion that the path forbids may well set in much earlier.", "r2SCAN": 21.1, "PBEsol": 18.5, "RPBE": 18.3, "HSE06": 21.6}, {"member": "4 GPa", "note": "The peak is far out, so a distortion that the path forbids may well set in much earlier.", "r2SCAN": 21.6, "PBEsol": 18.6, "RPBE": 18.5, "HSE06": 23.7}, {"member": "8 GPa", "note": "The peak is far out, so a distortion that the path forbids may well set in much earlier.", "r2SCAN": 21.8, "PBEsol": 18.6, "RPBE": 18.5, "HSE06": 24.2}], "agreement": {"margin": 0.2, "all methods": {"on_each_member's_sign": {"agree": 4, "disagree": 0}, "on_each_pair's_order": {"agree": 0, "disagree": 0, "too_close_to_tell": 6}}, "PBEsol against r2SCAN": {"on_each_member's_sign": {"agree": 4, "disagree": 0}, "on_each_pair's_order": {"agree": 0, "disagree": 0, "too_close_to_tell": 6}, "mean_difference": -2.8, "mean_absolute_difference_as_percent_of_the_mean_size": 13.1, "mean_absolute_difference_in_changes_between_members_as_percent_of_their_mean_size": 80.0}, "RPBE against r2SCAN": {"on_each_member's_sign": {"agree": 4, "disagree": 0}, "on_each_pair's_order": {"agree": 3, "disagree": 0, "too_close_to_tell": 3}, "mean_difference": -3.0, "mean_absolute_difference_as_percent_of_the_mean_size": 14.1, "mean_absolute_difference_in_changes_between_members_as_percent_of_their_mean_size": 51.4}, "HSE06 against r2SCAN": {"on_each_member's_sign": {"agree": 4, "disagree": 0}, "on_each_pair's_order": {"agree": 4, "disagree": 0, "too_close_to_tell": 2}, "mean_difference": 1.45, "mean_absolute_difference_as_percent_of_the_mean_size": 6.8, "mean_absolute_difference_in_changes_between_members_as_percent_of_their_mean_size": 200.0}}}, {"quantity": "the strain at the peak, in per cent", "methods_and_checks": [{"for": ["-2 GPa", "4 GPa", "8 GPa"], "about": "The ideal strength is the first peak of the true stress against the engineering strain, along a path that keeps the cell's periodicity and the symmetry that the load leaves. It is an upper bound for a crystal with no defects, and real ones usually fail far below it. Each functional followed its own path in VASP 6.6.1 (a patched build), but any value of HSE06's is an estimate from a single point. Values of this sort haven't been checked against measurements."}, {"for": ["0 GPa"], "about": "The ideal strength is the first peak of the true stress against the engineering strain, along a path that keeps the cell's periodicity and the symmetry that the load leaves. It is an upper bound for a crystal with no defects, and real ones usually fail far below it. Each functional followed its own path in VASP 6.6.1 (a patched build), but any value of HSE06's is an estimate from a single point. On the cases calculated so far, the main method missed its check against published measurements, most of them taken from abstracts or at second hand: a crystal's lowest limit in shear differed from the stress at an indenter's first pop-in by 38% (1.9 GPa) at the median of 22 crystals, and was the higher in 12, and the order was right in 83% of the pairs whose measurements differ by over 30%."}], "members": [{"member": "-2 GPa", "note": "The peak is far out, so a distortion that the path forbids may well set in much earlier.", "r2SCAN": 42.0, "PBEsol": 49.0, "RPBE": 42.0}, {"member": "0 GPa", "note": "HSE06's estimate is rough, since on its coarser k-mesh the same estimate of r²SCAN's own stress is 6% off. The peak is far out, so a distortion that the path forbids may well set in much earlier.", "r2SCAN": 42.0, "PBEsol": 49.0, "RPBE": 42.0}, {"member": "4 GPa", "note": "The peak is far out, so a distortion that the path forbids may well set in much earlier.", "r2SCAN": 49.0, "PBEsol": 45.5, "RPBE": 42.0}, {"member": "8 GPa", "note": "The peak is far out, so a distortion that the path forbids may well set in much earlier.", "r2SCAN": 49.0, "PBEsol": 45.5, "RPBE": 42.0}], "agreement": {"margin": 2.0, "all methods": {"on_each_member's_sign": {"agree": 4, "disagree": 0}, "on_each_pair's_order": {"agree": 0, "disagree": 4, "too_close_to_tell": 2}}, "PBEsol against r2SCAN": {"on_each_member's_sign": {"agree": 4, "disagree": 0}, "on_each_pair's_order": {"agree": 0, "disagree": 4, "too_close_to_tell": 2}, "mean_difference": 1.75, "mean_absolute_difference_as_percent_of_the_mean_size": 11.5, "mean_absolute_difference_in_changes_between_members_as_percent_of_their_mean_size": 150.0}, "RPBE against r2SCAN": {"on_each_member's_sign": {"agree": 4, "disagree": 0}, "on_each_pair's_order": {"agree": 0, "disagree": 0, "too_close_to_tell": 6}, "mean_difference": -3.5, "mean_absolute_difference_as_percent_of_the_mean_size": 7.7, "mean_absolute_difference_in_changes_between_members_as_percent_of_their_mean_size": 100.0}}}]}